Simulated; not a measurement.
{"material": "amorphous Si₈₁Y₁₉ oxynitride with 34% N", "family": "silicate, aluminate and oxynitride glasses", "design": {"Al": 0, "Mg": 0, "Sr": 0, "La": 0, "Y": 19, "Sc": 0, "Ta": 0, "Ti": 0, "nitrogen": 34}, "nominal_atomic_percent": {"Si": 30.82, "Y": 7.23, "O": 40.89, "N": 21.06}, "method": "One small cell of this glass, which a learned potential quenched from the melt. r²SCAN in the DFT code relaxed the atoms without spin, in a cell whose volume the potential had set, and HSE06 was run on the result. A gap lies between a cell's highest filled and lowest empty levels at Γ, so tail and defect states count. The formation energy is from the elements' crystals and O₂ and N₂ molecules, with no correction. The quench is many orders of magnitude faster than any real melt's, and the glass has no hydrogen or pores, so a deposited film may be denser or lighter. This composition may crystallise, unmix or lose nitrogen when it is really melted.", "check_against_measurements": "None of these values has been checked against measurements.", "atoms_in_the_cell": {"N": 18, "O": 34, "Si": 26, "Y": 6}, "shows_crystalline_order": false, "formation_energy_ev_per_atom": -2.339, "r2scan_gap_ev": 3.752, "hse06_gap_ev": 4.681, "relaxation": {"converged": true, "steps": 13, "energy_change_ev": -0.309, "largest_force_left_ev_per_angstrom": 0.054}, "structure_from_the_learned_potential": {"cubic_cell_side_angstrom": 10.288, "positions_angstrom": {"N": [[2.615, 0.282, 9.95], [6.838, 8.545, 0.633], [4.267, 9.363, 5.502], [2.564, 1.797, 5.958], [0.495, 1.022, 7.775], [5.78, 0.776, 9.747], [0.49, 2.366, 9.717], [5.308, 1.555, 7.066], [1.337, 9.47, 5.82], [7.415, 0.615, 1.935], [7.502, 4.149, 6.083], [7.972, 2.456, 8.309], [1.705, 3.045, 3.584], [9.987, 1.845, 2.021], [3.058, 2.599, 8.496], [0.142, 6.918, 7.324], [10.071, 1.45, 4.97], [4.428, 4.239, 6.644]], "O": [[5.571, 3.348, 9.07], [9.012, 8.039, 9.41], [1.882, 4.814, 7.054], [0.584, 7.254, 4.71], [4.261, 7.507, 0.271], [5.347, 7.712, 2.721], [10.111, 4.875, 5.403], [7.997, 5.887, 3.986], [8.987, 6.766, 1.259], [9.547, 9.323, 1.445], [9.231, 4.166, 0.567], [6.294, 9.193, 7.226], [4.385, 2.431, 4.059], [9.014, 3.508, 3.714], [3.97, 2.432, 0.663], [8.848, 0.67, 9.952], [1.865, 5.806, 3.02], [6.099, 6.49, 6.271], [1.858, 7.018, 10.179], [6.424, 3.246, 2.686], [5.45, 4.9, 4.334], [2.631, 0.437, 3.678], [6.539, 0.068, 4.978], [6.168, 5.864, 0.966], [4.647, 10.111, 1.364], [3.573, 6.58, 8.039], [3.09, 6.397, 5.386], [8.858, 8.526, 5.97], [3.827, 4.326, 2.403], [7.795, 5.502, 8.503], [2.623, 8.254, 3.59], [3.582, 4.926, 9.999], [1.393, 4.071, 1.211], [9.824, 4.316, 7.844]], "Si": [[0.143, 8.128, 6.042], [8.623, 4.706, 4.843], [0.375, 5.337, 6.838], [3.305, 6.471, 9.646], [5.892, 4.912, 5.909], [5.491, 10.263, 6.3], [5.027, 3.735, 3.288], [8.157, 4.112, 7.754], [1.772, 1.486, 8.99], [3.824, 2.538, 6.95], [8.987, 0.592, 1.304], [2.231, 4.305, 2.557], [9.495, 1.641, 8.801], [0.088, 2.4, 3.659], [0.124, 3.099, 0.855], [4.146, 0.881, 0.14], [3.295, 5.547, 6.787], [2.038, 6.842, 4.216], [0.915, 0.877, 6.12], [8.552, 8.212, 0.675], [2.839, 1.947, 4.286], [5.691, 7.35, 1.201], [6.319, 10.183, 0.873], [6.263, 1.931, 8.541], [2.772, 9.473, 4.797], [4.038, 3.433, 9.652]], "Y": [[10.069, 6.066, 9.659], [7.498, 1.611, 3.907], [6.065, 8.069, 4.683], [2.62, 8.852, 1.214], [7.774, 4.993, 1.951], [7.741, 7.656, 7.644]]}}, "structure_relaxed_by_dft": {"cubic_cell_side_angstrom": 10.288, "positions_angstrom": {"N": [[2.683, 0.298, 10.027], [6.854, 8.573, 0.816], [4.189, 9.347, 5.57], [2.571, 1.755, 5.97], [0.542, 0.993, 7.818], [5.84, 0.788, 9.75], [0.548, 2.383, 9.715], [5.341, 1.512, 7.023], [1.325, 9.48, 5.873], [7.48, 0.711, 1.944], [7.482, 4.168, 6.083], [8.019, 2.415, 8.276], [1.69, 3.099, 3.629], [10.084, 1.841, 2.024], [3.127, 2.543, 8.502], [0.217, 6.854, 7.394], [10.079, 1.453, 4.999], [4.43, 4.206, 6.61]], "O": [[5.642, 3.34, 8.993], [8.934, 8.04, 9.436], [1.876, 4.704, 6.858], [0.562, 7.235, 4.83], [4.41, 7.553, 10.222], [4.807, 7.756, 2.43], [10.061, 4.888, 5.386], [7.953, 5.842, 3.933], [8.992, 6.741, 1.267], [9.523, 9.314, 1.486], [9.277, 4.143, 0.551], [6.256, 9.223, 7.329], [4.349, 2.499, 4.097], [8.993, 3.48, 3.688], [4.076, 2.505, 0.647], [8.914, 0.674, 9.977], [1.789, 5.857, 3.013], [6.031, 6.497, 6.277], [1.96, 7.019, 10.206], [6.407, 3.262, 2.775], [5.417, 5.003, 4.342], [2.616, 0.469, 3.692], [6.468, 10.203, 4.917], [6.164, 5.887, 1.057], [4.728, 10.24, 1.42], [3.454, 6.567, 7.9], [3.144, 6.381, 5.291], [8.967, 8.649, 6.192], [3.816, 4.41, 2.44], [7.797, 5.466, 8.509], [2.565, 8.297, 3.662], [3.682, 4.959, 9.889], [1.437, 4.089, 1.21], [9.839, 4.263, 7.823]], "Si": [[0.191, 8.133, 6.177], [8.585, 4.689, 4.811], [0.372, 5.29, 6.823], [3.334, 6.496, 9.514], [5.894, 4.915, 5.922], [5.506, 10.19, 6.29], [5.009, 3.79, 3.327], [8.174, 4.091, 7.749], [1.819, 1.456, 9.025], [3.85, 2.487, 6.937], [9.056, 0.606, 1.328], [2.214, 4.349, 2.588], [9.546, 1.648, 8.814], [0.073, 2.406, 3.683], [0.182, 3.101, 0.857], [4.206, 0.937, 0.148], [3.27, 5.485, 6.695], [1.977, 6.87, 4.231], [0.906, 0.873, 6.161], [8.558, 8.196, 0.724], [2.812, 1.982, 4.307], [5.641, 7.365, 1.083], [6.376, 10.246, 0.907], [6.313, 1.893, 8.501], [2.708, 9.535, 4.851], [4.12, 3.444, 9.597]], "Y": [[10.026, 6.103, 9.637], [7.448, 1.533, 3.986], [5.474, 7.836, 4.561], [2.887, 8.76, 1.291], [7.805, 4.935, 1.934], [7.685, 7.679, 7.606]]}}, "run_times": ["a learned potential's quench at 7 K/ps in LAMMPS, 4 melts to a run, 4 runs (397 to 402 atoms): 3,267 to 5,475 s each on 4 vCPUs (AMD EPYC, Intel Xeon).", "a learned potential's quench of 6 small cells in LAMMPS (84 atoms): 201 s on 4 vCPUs (AMD EPYC).", "r²SCAN relaxation, 6 runs (76 to 84 atoms): 16 to 48 s each on 16 vCPUs (AMD EPYC).", "r²SCAN single point, 6 runs (76 to 84 atoms): 6 to 17 s each on 16 vCPUs (AMD EPYC, Intel Xeon).", "HSE06 single point, 6 runs (76 to 84 atoms): 13 to 42 s each on 16 vCPUs (AMD EPYC, Intel Xeon)."]}